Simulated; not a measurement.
{"series": "Local modes of v_O–H_i in wurtzite BeO, by charge", "what_changes": "the charge", "about": "These values are gathered from the members' own records, and the series may have further members that aren't given here. A pair of members is compared in the methods that have both. The methods disagree on it if two put it in opposite orders, each by more than any stated margin, and it's otherwise too close to tell if one is within that margin. Signs are counted likewise. A percentage is null where the mean size is within the margin. Agreement between methods doesn't show that they're right.", "quantities": [{"quantity": "the harmonic wavenumber of the highest local vibrational mode of the defect's light atoms and their neighbours, in cm⁻¹", "methods_and_checks": ["Plane-wave PAW DFT in VASP, by finite displacements, in cells of 64 to 224 sites. Each method relaxes the defect itself, on one fixed lattice. A mode counts as local only outside the host's phonon bands, so a defect with none may still vibrate faster than one whose mode lies in a gap between them. Another method's value is for the mode that is highest in r²SCAN, though it may not be that method's own highest. It's r²SCAN's value times their ratio, which may be from a smaller cell or fewer k-points. A small v is a vacancy. For modes of H, r²SCAN passed a check against 43 measured lines, mostly stretches, in Si, Ge, III–V and II–VI compounds and oxides. Taking the anharmonic fundamental where one is given, it was 3.3% off on average and 12% at worst, and its changes between defects in one host were 15% off, with the right sign in all 61 that were over 3%. Ten of those stretches have only a harmonic value, which was 5% too high on average. With the same anharmonic shifts, HSE06 was about 4% off (mostly too high), PBEsol 6% (mostly too low) and RPBE 3%."], "members": [{"member": "-3", "note": "In r²SCAN it lies 92% above the host's phonon bands. The light atom with the largest share is H (93%), which is nearest to Be at 1.33 Å and Be at 1.43 Å.", "r²SCAN": 2096.0, "HSE06": 2092.0, "PBEsol": 2015.0, "RPBE": 2052.0}, {"member": "-1", "note": "In r²SCAN it lies 119% above the host's phonon bands. The light atom with the largest share is H (97%), which is nearest to Be at 1.36 Å and Be at 1.36 Å.", "r²SCAN": 2381.0, "HSE06": 2379.0, "PBEsol": 2306.0, "RPBE": 2348.0}, {"member": "+1", "note": "In r²SCAN it lies 6% above the host's phonon bands, but so near them that the longest longitudinal optical waves, which the cell lacks, may reach it. The light atom with the largest share is H (72%), which is nearest to Be at 1.78 Å and Be at 1.78 Å. The H is substitutional.", "r²SCAN": 1154.0, "HSE06": 1142.0, "PBEsol": 1116.0, "RPBE": 1145.0}], "agreement": {"margin": 10.0, "all methods": {"on_each_member's_sign": {"agree": 3, "disagree": 0}, "on_each_pair's_order": {"agree": 3, "disagree": 0}}, "HSE06 against r²SCAN": {"on_each_member's_sign": {"agree": 3, "disagree": 0}, "on_each_pair's_order": {"agree": 3, "disagree": 0}, "mean_difference": -6.0, "mean_absolute_difference_as_percent_of_the_mean_size": 0.3, "mean_absolute_difference_in_changes_between_members_as_percent_of_their_mean_size": 0.8}, "PBEsol against r²SCAN": {"on_each_member's_sign": {"agree": 3, "disagree": 0}, "on_each_pair's_order": {"agree": 3, "disagree": 0}, "mean_difference": -64.7, "mean_absolute_difference_as_percent_of_the_mean_size": 3.4, "mean_absolute_difference_in_changes_between_members_as_percent_of_their_mean_size": 3.5}, "RPBE against r²SCAN": {"on_each_member's_sign": {"agree": 3, "disagree": 0}, "on_each_pair's_order": {"agree": 3, "disagree": 0}, "mean_difference": -28.7, "mean_absolute_difference_as_percent_of_the_mean_size": 1.5, "mean_absolute_difference_in_changes_between_members_as_percent_of_their_mean_size": 2.9}}}]}